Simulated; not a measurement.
{"formula": "SrNi4Ge6", "space_group": "I-42m", "property": "orbital make-up of the electronic states", "method": {"name": "r²SCAN, with Löwdin's projections of the states", "program": "our DFT code", "known_error": "In our tests on 61 crystals, our DFT code and VASP agreed within 0.05 eV on a centre and 1 point on a share nine times in ten, but another choice of orbitals often changes a share by 10 to 60% of itself, and typically moves a centre by 0.1 eV, or by 0.3 for an early metal's d and 0.7 for a metal's p."}, "notes": ["Our DFT code projects the states on free atoms' orbitals, made orthogonal by Löwdin's method, and our own script averages over energy, so counts and shares are approximate.", "A shell's centre is the mean energy of the middle 80% of its filled states, over all its element's atoms, and its marks are the means around their 10% and 90% points. Its count includes its share of the bonds, so a formally empty shell has one too.", "Energies are from the Fermi level, and states are counted down to −12 eV, or −17 for Ge 4s and Ge 4p. A shell may have gaps between its marks, so its centre is a mean and needn't be a level. Weight in a distant band can pull a mark far out, and the centre too.", "Densities of states are of both spins, and are converged to about 5%, except beside narrow peaks and in dips. Those at the Fermi level are averaged over about 0.1 eV, so beside a steep edge they take in its tail.", "The rest of the states lies in shells that aren't named, such as most elements' outer s, or in no orbital, as between the atoms. Most metals' empty p shells aren't projected on, so their neighbours' counts and shares take in part of that weight.", "The empty d shell of Sr is projected on for the shares, and not for the counts.", "The d shell of Sr is wide enough to take in part of the neighbours' states, so its weight at the Fermi level can be too high."], "values": {"filled_shells": {"Ni 3d": {"electrons_per_atom": 8.9, "centre_eV": -2.58, "lower_mark_eV": -4.2, "upper_mark_eV": -1.4}, "Ge 4s": {"electrons_per_atom": 1.5, "centre_eV": -8.91, "lower_mark_eV": -11.5, "upper_mark_eV": -3.6}, "Ge 4p": {"electrons_per_atom": 2.9, "centre_eV": -3.75, "lower_mark_eV": -8.1, "upper_mark_eV": -1.0}}, "states_at_the_fermi_level_per_eV_per_atom": 0.47, "mean_states_per_eV_per_atom_in_ranges_from_the_fermi_level": {"−1.5 to 0 eV": 0.39, "−0.3 to 0 eV": 0.41, "0 to 0.3 eV": 0.48, "0 to 1.5 eV": 0.43}, "shares_at_the_fermi_level_percent": {"Ni 3d": 42, "Ge 4p": 39, "Ge 4s": 11, "Sr 4d": 5, "the rest": 4}, "states_at_the_fermi_level_per_eV_per_atom_of_its_element": {"Sr 4d": 0.26, "Ni 3d": 0.53, "Ge 4s": 0.092, "Ge 4p": 0.33}}, "structure": {"cell": {"a": 6.38, "c": 8.707}, "sites": [["Sr", "2a", 0, 0, 0], ["Ni", "8i", 0.1585, 0.1585, 0.4001], ["Ge", "4c", 0, 0.5, 0], ["Ge", "8i", 0.1962, 0.1962, 0.6843]], "relaxed_in": "r²SCAN", "starting_structure": "a guess, made by putting other elements into a known structure and scaling its cell"}, "ground_state": {"method": "r²SCAN", "program": "our DFT code", "energy_above_hull_meV_per_atom": 122, "magnetic_order": "none"}, "notes_on_the_results": {"notes": ["Within 1.5 eV of the Fermi level the density of states, per eV and atom and averaged over about 0.1 eV, is highest (0.58) at the lower end of that range. Within 1.5 eV of the Fermi level it is lowest (0.12) at −1.35 eV."]}, "run_times": {"this_property": ["Our DFT code, r²SCAN single point with density of states, 2 runs (11 atoms, 8×8×8 k-mesh, 15×15×15 k-mesh for the density of states): 50 to 56 s each on 16 vCPUs (AMD EPYC).", "Of these, the runs added for the analysis of the shells (methods run: r²SCAN) used 13 vCPU-minutes.", "Of these, the runs added for the analysis of the Fermi level (methods run: r²SCAN) used 15 vCPU-minutes.", "A calculation may also rest on runs that weren't added for it."]}}